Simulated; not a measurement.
{"material": "P31c Si₃N₄(10-10) on R-3m Ba₃As₂O₈(01-12)", "family": "junctions of semiconductors and insulators", "design": {"substrate": "Ba3As2O8", "film": "Si3N4 P31c", "fit": 1}, "method": "One abrupt interface between two stoichiometric slabs in vacuum, at 0 K, with the film strained to the substrate. Indices are on the axes of each space group's standard setting. Each crystal was relaxed beforehand in r²SCAN+rVV10 in VASP. The learned potential PET-MAD ranked its faces and endings, and with D3 chose the arrangement, and but for magnetic metals and some other magnets set the film's thinning and inner displacements and each slab's far face, which DFT holds as they are. r²SCAN+rVV10 in our DFT code (PAW, 480 eV, dipole correction) relaxed up to 6 Å on each side of the interface, and the same atoms of each slab alone, for up to three pairs of endings. The values are those of the pair with the highest work of separation less the cost of its two cuts, which is the potential's less what the bare slabs gain in DFT. Band edges are those of the unstrained bulk crystals in HSE06, plus any spin–orbit shift from r²SCAN in VASP, lined up by the atoms' potentials in each slab's middle, and followed to the interface along any field there.", "check_against_measurements": {"summary": "The valence offsets were compared with published measurements on 103 pairs, whatever face was measured, and the conduction offsets on 40, many of them derived from measured gaps. They were 0.91 and 0.93 eV off (root mean square). Half of the valence offsets were within 0.38 eV, but 19 missed by over 1 eV, and the worst by 3.9 eV. Sorted afterwards, those with a face that is said to be made neutral by a partly filled plane, or with a warning of a field, did no better than predicting no change, and those with a gap of over 6 eV were about 1.2 eV off. The work and the dipole are unchecked. About a fifth of the library was added after this comparison: most of its magnets, ordered alloys and semimetals, every crystal of over 24 atoms, and those with Pr, Nd or a noble gas.", "properties": {"valence offset": {"bar": "missed, with a mean error in a change of 0.92 eV, against a bar of 0.35 and 1.76 for predicting no change", "least_change_taken_as_resolved": "0.95 eV"}, "conduction offset": {"bar": "missed, with a mean error in a change of 0.70 eV, against a bar of 0.35 and 1.42 for predicting no change", "least_change_taken_as_resolved": "0.95 eV"}}}, "known_limit": "Our DFT code often warns that a k-mesh, which is shifted off Γ, lacks the crystal's symmetry. For 107 bulk crystals with that warning, the HSE06 gaps were within 0.1 eV of VASP's. Its effect on the slabs is untested.", "warnings": ["Only those faces of Si₃N₄ that have small cells were tried, so it may have one of lower energy.", "Nothing tests how far the two crystals would react in time, or whether this interface could be grown. Other faces, endings or oxygen contents can give very different values."], "caution": "Some of these results are doubtful; see the notes after them.", "substrate": {"formula": "Ba3As2O8", "space_group": "R-3m", "lattice_lengths_A": [5.752, 5.752, 21.204], "face": "(01-12)", "cells_in_the_ending": 1, "outer_planes_before_relaxing": "BaO, O at 0.5 Å, As at 1.2 Å, BaO₄ at 2.0 Å", "on_the_relaxed_bare_face": "each element's outermost atom lies at a depth of 0.0 Å for O, 0.5 Å for Ba and 1.2 Å for As", "hse06_gap_eV": 6.27, "r2scan_rvv10_gap_without_spin_orbit_coupling_eV": 5.1, "spin_orbit_coupling_included": true, "bare_ionisation_energy_eV": 6.98, "bare_electron_affinity_eV": 0.71}, "film": {"formula": "Si3N4", "space_group": "P31c", "lattice_lengths_A": [7.744, 7.744, 5.614], "face": "(10-10)", "cells_in_the_ending": 1, "outer_planes_before_relaxing": "Si, SiN at 0.7 Å, N₄ at 1.2 Å, Si at 1.7 Å (the cut goes through a plane of Si₂, and leaves it partly filled, with Si)", "on_the_relaxed_bare_face": "each element's outermost atom lies at a depth of 0.0 Å for Si and 0.1 Å for N", "note": "The lattice lengths are the unstrained crystal's, and the bare levels the strained film's.", "hse06_gap_eV": 6.14, "r2scan_rvv10_gap_without_spin_orbit_coupling_eV": 5.31, "spin_orbit_coupling_included": false, "bare_ionisation_energy_eV": 6.82, "bare_electron_affinity_eV": 0.68}, "fit": "1 cell of Si₃N₄(10-10) on 1 of Ba₃As₂O₈(01-12), with [0001] along [2-1-10], in 44.9 Å² and 136 atoms; the film is strained by +2.5% and +0.8% in the plane and −1.0% along its normal", "values": {"valence_offset_eV": 1.93, "conduction_offset_eV": 1.8, "work_of_separation_J_per_m2": 2.06, "shortest_distance_across_A": 1.66, "interface_dipole_eV": 1.77, "alignment": "staggered (type II), with the lower conduction edge in Ba₃As₂O₈ and the higher valence edge in Si₃N₄"}, "standard_errors": {}, "definitions": {"valence_offset_eV": "The film's valence edge less the substrate's.", "conduction_offset_eV": "The film's conduction edge less the substrate's.", "work_of_separation_J_per_m2": "The energy to part the interface into two relaxed slabs, with the film still strained.", "shortest_distance_across_A": "The shortest distance between an atom of the substrate and one of the film.", "interface_dipole_eV": "How far joining raises the film's levels against the substrate's, from where a common vacuum level puts them."}, "search": ["the learned potential PET-MAD, with D3's dispersion, relaxed 32 placings of 2 pairs of endings, and has a work of separation of 2.19 J/m² for this one", "Ba₃As₂O₈ ends, before relaxing and in one cell of its face, in BaO, O at 0.5 Å, As at 1.2 Å, BaO₄ at 2.0 Å", "Si₃N₄ ends, before relaxing and in one cell of its face, in Si, SiN at 0.7 Å, N₄ at 1.2 Å, Si at 1.7 Å (the cut goes through a plane of Si₂, and leaves it partly filled, with Si)"], "other_endings": ["in the same DFT with Si₃N₄ ending in N₂, Si₂N at 0.5 Å, Si at 1.1 Å, Si at 1.7 Å (the cut goes through a plane of N₄, and leaves it partly filled, with N₂), which ranks 1.18 J/m² behind: valence offset −0.12 eV, conduction offset −0.25 eV, dipole +2.23 eV and work of separation 1.40 J/m², with a bare ionisation energy of 9.33 eV for Si₃N₄ and Si–O nearest across (its joined cell's furthest atom, of O, moved 1.03 Å; less sure, for states deep in a bare slab's gap)"], "bonding": "shortest distance across 1.66 Å (Si–O, the film's atom first); contacts within 1.17 times their covalent radii and 0.7 Å of both atoms' shortest: Si–O 2.2 per nm² at 1.66 Å, N–Ba 4.5 per nm² at 2.54–2.94 Å", "structure": {"cell_A": [[5.752, 0.0, 0.0], [0.0, 7.809, 0.0], [0.0, 0.0, 51.2]], "symbols": "O Ba O As O O Ba O O As O Ba O O Ba O As O O Ba O O As O Ba O O Ba O As O O Ba O O As O Ba O O Ba O As O O Ba O O As O Ba O Si Si N N N N N Si Si Si Si N N N N N N Si Si Si Si N N N N N Si Si Si Si N N N N N Si Si Si Si N N N N N N Si Si Si Si N N N N N Si Si Si Si N N N N N Si Si Si Si N N N N N N Si Si Si Si N N N N N Si Si", "substrate_atoms": 52, "positions_from_the_learned_potential_A": [[5.75, 6.04, 6.58], [2.87, 5.35, 7.1], [5.74, 1.01, 7.36], [5.75, 7.21, 7.8], [1.45, 3.78, 8.67], [4.3, 3.78, 8.67], [2.88, 1.48, 8.82], [4.34, 6.94, 8.78], [1.41, 6.94, 8.78], [5.75, 3.59, 9.53], [0.0, 2.08, 10.31], [2.88, 5.32, 10.65], [5.75, 4.79, 10.75], [2.88, 0.26, 11.2], [0.0, 7.52, 11.33], [2.88, 2.97, 11.69], [2.88, 1.45, 12.41], [4.26, 5.88, 13.12], [1.49, 5.88, 13.12], [0.0, 3.57, 13.25], [1.49, 1.27, 13.38], [4.26, 1.27, 13.38], [2.88, 5.69, 14.09], [2.88, 4.16, 14.81], [0.0, 7.44, 15.1], [2.88, 6.9, 15.29], [0.0, 2.36, 15.71], [2.88, 1.83, 15.9], [0.0, 5.1, 16.2], [0.0, 3.57, 16.92], [1.39, 0.19, 17.62], [4.36, 0.19, 17.62], [2.88, 5.69, 17.76], [4.36, 3.39, 17.89], [1.39, 3.39, 17.89], [0.0, 0.0, 18.6], [0.0, 6.31, 19.36], [2.87, 1.74, 19.61], [0.0, 1.21, 19.79], [2.85, 4.5, 20.28], [0.01, 3.96, 20.43], [2.94, 7.25, 20.83], [2.87, 5.69, 21.5], [4.3, 2.32, 22.09], [1.55, 2.06, 22.24], [5.66, 7.75, 22.13], [1.41, 5.54, 22.34], [4.32, 5.48, 22.36], [2.96, 2.33, 23.11], [3.33, 0.86, 24.09], [0.06, 4.07, 24.22], [2.83, 3.6, 24.13], [0.77, 0.74, 44.62], [3.53, 7.0, 44.04], [2.43, 0.46, 44.51], [5.18, 7.71, 44.2], [3.12, 5.49, 44.4], [0.88, 2.37, 44.18], [3.82, 2.96, 43.82], [2.51, 1.98, 43.58], [5.35, 2.84, 43.09], [5.3, 7.74, 42.37], [3.55, 4.57, 43.09], [5.27, 4.42, 42.41], [3.76, 7.05, 42.23], [2.4, 1.54, 41.92], [5.36, 1.57, 41.91], [0.96, 6.9, 41.93], [2.3, 4.32, 41.8], [0.78, 5.19, 41.5], [2.42, 7.72, 41.4], [2.44, 2.87, 40.84], [5.34, 1.89, 40.24], [1.01, 2.79, 39.84], [3.88, 2.77, 39.87], [0.5, 5.45, 39.77], [2.35, 7.64, 39.68], [5.24, 0.37, 39.38], [0.8, 7.03, 39.13], [0.8, 4.08, 38.74], [3.67, 0.18, 38.58], [3.67, 3.13, 38.19], [2.36, 4.27, 37.94], [5.23, 3.74, 37.64], [3.37, 1.54, 37.55], [1.01, 6.65, 37.44], [3.88, 6.7, 37.42], [2.47, 5.76, 37.03], [5.34, 6.76, 36.46], [5.34, 3.8, 35.9], [3.68, 1.31, 35.86], [5.24, 0.5, 35.64], [3.88, 2.97, 35.35], [2.47, 5.43, 35.34], [5.34, 5.44, 35.34], [1.01, 2.97, 35.32], [2.37, 0.5, 35.04], [0.81, 1.31, 34.81], [2.46, 3.8, 34.78], [2.46, 6.76, 34.22], [5.34, 5.76, 33.64], [1.0, 6.7, 33.25], [3.88, 6.65, 33.24], [0.5, 1.54, 33.13], [2.35, 3.74, 33.04], [5.24, 4.27, 32.74], [0.8, 3.13, 32.48], [0.8, 0.18, 32.1], [3.67, 4.08, 31.94], [3.67, 7.03, 31.55], [2.36, 0.37, 31.3], [5.25, 7.61, 31.0], [3.38, 5.43, 30.88], [1.0, 2.77, 30.81], [3.89, 2.78, 30.84], [2.46, 1.88, 30.42], [5.31, 2.86, 29.84], [5.33, 7.69, 29.27], [3.66, 5.2, 29.16], [5.19, 4.32, 28.88], [3.87, 6.89, 28.75], [2.49, 1.57, 28.76], [5.29, 1.52, 28.78], [0.92, 7.04, 28.43], [2.4, 4.41, 28.25], [0.7, 4.6, 27.64], [2.48, 7.76, 28.23], [2.48, 2.82, 27.55], [5.34, 1.92, 27.11], [0.89, 2.97, 26.86], [3.78, 2.38, 26.5], [0.32, 5.53, 26.29], [2.34, 7.75, 26.48], [5.29, 0.47, 26.11], [0.7, 7.1, 26.62], [3.6, 0.81, 25.72]], "relaxed_positions_A": [[5.75, 6.04, 6.58], [2.87, 5.35, 7.1], [5.74, 1.01, 7.36], [5.75, 7.21, 7.8], [1.45, 3.78, 8.67], [4.3, 3.78, 8.67], [2.88, 1.48, 8.82], [4.34, 6.94, 8.78], [1.41, 6.94, 8.78], [5.75, 3.59, 9.53], [0.0, 2.08, 10.31], [2.88, 5.32, 10.65], [5.75, 4.79, 10.75], [2.88, 0.26, 11.2], [0.0, 7.52, 11.33], [2.88, 2.97, 11.69], [2.88, 1.45, 12.41], [4.26, 5.88, 13.12], [1.49, 5.88, 13.12], [0.0, 3.57, 13.25], [1.49, 1.27, 13.38], [4.26, 1.27, 13.38], [2.88, 5.69, 14.09], [2.88, 4.16, 14.81], [0.0, 7.44, 15.1], [2.88, 6.9, 15.29], [0.0, 2.36, 15.71], [2.88, 1.83, 15.9], [0.0, 5.1, 16.2], [0.0, 3.57, 16.92], [1.39, 0.19, 17.62], [4.36, 0.19, 17.62], [2.88, 5.69, 17.76], [4.36, 3.39, 17.89], [1.39, 3.39, 17.89], [0.0, 0.0, 18.6], [-0.0, 6.3, 19.33], [2.87, 1.74, 19.62], [0.0, 1.2, 19.79], [2.83, 4.49, 20.27], [-0.0, 3.96, 20.44], [2.93, 7.23, 20.8], [2.86, 5.68, 21.49], [4.27, 2.3, 22.04], [1.52, 2.04, 22.25], [5.64, 7.74, 22.13], [1.4, 5.53, 22.33], [4.31, 5.46, 22.34], [2.95, 2.31, 23.09], [3.35, 0.86, 24.06], [0.04, 4.05, 24.23], [2.84, 3.6, 24.1], [0.79, 0.75, 44.61], [3.54, 7.02, 44.04], [2.44, 0.47, 44.5], [5.2, 7.72, 44.19], [3.14, 5.51, 44.39], [0.9, 2.39, 44.17], [3.83, 2.98, 43.81], [2.53, 1.99, 43.57], [5.37, 2.86, 43.08], [5.32, 7.76, 42.36], [3.56, 4.59, 43.08], [5.28, 4.44, 42.4], [3.78, 7.06, 42.22], [2.42, 1.56, 41.91], [5.38, 1.58, 41.9], [0.98, 6.91, 41.92], [2.32, 4.34, 41.79], [0.8, 5.21, 41.5], [2.44, 7.74, 41.4], [2.45, 2.89, 40.83], [5.36, 1.91, 40.23], [1.02, 2.8, 39.84], [3.89, 2.79, 39.86], [0.51, 5.46, 39.76], [2.37, 7.66, 39.67], [5.26, 0.39, 39.37], [0.81, 7.05, 39.12], [0.81, 4.1, 38.73], [3.69, 0.19, 38.57], [3.69, 3.15, 38.19], [2.38, 4.29, 37.93], [5.25, 3.75, 37.63], [3.39, 1.56, 37.54], [1.02, 6.67, 37.43], [3.89, 6.72, 37.41], [2.48, 5.78, 37.03], [5.35, 6.78, 36.45], [5.35, 3.81, 35.89], [3.7, 1.33, 35.86], [5.26, 0.52, 35.63], [3.9, 2.99, 35.34], [2.48, 5.45, 35.33], [5.36, 5.45, 35.33], [1.02, 2.99, 35.31], [2.38, 0.52, 35.03], [0.83, 1.33, 34.81], [2.48, 3.81, 34.77], [2.48, 6.78, 34.22], [5.36, 5.78, 33.64], [1.02, 6.71, 33.24], [3.9, 6.67, 33.23], [0.51, 1.56, 33.12], [2.37, 3.76, 33.03], [5.26, 4.29, 32.73], [0.81, 3.14, 32.48], [0.81, 0.19, 32.09], [3.69, 4.1, 31.93], [3.69, 7.05, 31.54], [2.38, 0.38, 31.29], [5.27, 7.62, 30.99], [3.41, 5.45, 30.87], [1.02, 2.79, 30.8], [3.9, 2.8, 30.82], [2.48, 1.9, 30.41], [5.33, 2.87, 29.82], [5.34, 7.71, 29.26], [3.68, 5.21, 29.15], [5.2, 4.34, 28.86], [3.88, 6.9, 28.72], [2.5, 1.58, 28.74], [5.31, 1.54, 28.76], [0.94, 7.05, 28.41], [2.42, 4.42, 28.23], [0.72, 4.62, 27.63], [2.5, 7.77, 28.22], [2.5, 2.83, 27.53], [5.36, 1.93, 27.09], [0.91, 2.99, 26.84], [3.79, 2.39, 26.47], [0.35, 5.54, 26.27], [2.36, 7.76, 26.46], [5.32, 0.49, 26.08], [0.72, 7.11, 26.6], [3.62, 0.81, 25.7]], "largest_force_eV_per_A": 0.059}, "notes_on_the_results": {"warnings": ["Alone, the slab of Si₃N₄ has states deep in its gap, as a face that isn't fully reconstructed does. Its bare levels, the dipole and the work may therefore be far from a real surface's, and so may the line-up where the crystals hardly bond."]}, "run_times": ["structure search with the learned potential PET-MAD and D3 (136 atoms): 908 s on 16 vCPUs (AMD EPYC).", "r²SCAN+rVV10 potentials and edges of a bulk crystal in our DFT code, 2 runs (13 to 28 atoms): 8 s each on 16 vCPUs (AMD EPYC).", "HSE06 band edges of a bulk crystal in our DFT code, 2 runs (13 to 28 atoms): 12 to 15 s each on 16 vCPUs (AMD EPYC).", "r²SCAN+rVV10 relaxation of a slab in our DFT code, 5 runs (52 to 136 atoms): 37 to 423 s each on 16 vCPUs (AMD EPYC, Intel Xeon).", "r²SCAN+rVV10 single point of a slab in our DFT code, 5 runs (52 to 136 atoms): 35 to 154 s each on 16 vCPUs (AMD EPYC, Intel Xeon)."]}